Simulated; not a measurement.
{"series": "Core-level shifts of the host's atoms around a guest on a site of Mg next to B on a site of Mg in rock-salt MgO", "what_changes": "the guest and the charge, and with them at times the shape or the kind of site", "about": "These values are gathered from the members' own records, and the series may have further members that aren't given here. A pair of members is compared in the methods that have both. The methods disagree on it if two put it in opposite orders, each by more than any stated margin, and it's otherwise too close to tell if one is within that margin. Signs are counted likewise. A percentage is null where the mean size is within the margin. Agreement between methods doesn't show that they're right.", "quantities": [{"quantity": "the O 1s shift of any O that is bonded to H, or else of the defect's own O, or else of the one whose bonds it changes most, or if our count of bonds finds none, of the one within 5.5 Å that has the largest initial-state shift, against its own site in the perfect crystal (or, if it's on none, the mean of the sites), in eV", "methods_and_checks": ["Each is a ΔSCF shift in VASP, with a whole core hole, on r²SCAN's structure in a cell of 160 sites, and is positive for a higher binding energy. A small v is a vacancy. This method missed its lab check: r²SCAN's shifts of hosts' atoms were a mean 56% off those measured for the same bonds at surfaces, at interfaces and in films, mostly too large at charged defects and too small at neutral ones, and its shifts of guests were 89% off. That of Si–H in silicon had the wrong sign, and no metal's line was checked."], "members": [{"member": "Al_Mg–B_Mg(+2)", "note": "The O is on or near a site of its own, 1.4 Å from the nearest part of the defect, and has 1 B at 1.41 Å and 4 Mg at 2.17 to 2.25 Å.", "r²SCAN": 2.65, "HSE06": 2.66, "PBEsol": 2.52}, {"member": "B_Mg–B_Mg(+2)", "note": "The O is on or near a site of its own, 1.4 Å from the nearest part of the defect, and has 1 B at 1.38 Å and 3 Mg at 2.07 to 2.15 Å.", "r²SCAN": 2.23, "HSE06": 2.24, "PBEsol": 2.12}, {"member": "B_Mg–B_Mg(0)", "note": "The O is on or near a site of its own, 1.5 Å from the nearest part of the defect, and has 1 B at 1.49 Å and 4 Mg at 1.98 to 2.29 Å. Another O's initial-state shift in r²SCAN is the other way, -0.86 eV against this one's +0.52.", "r²SCAN": 0.66, "HSE06": 0.67, "PBEsol": 0.64}], "agreement": {"margin": 0.1, "all methods": {"on_each_member's_sign": {"agree": 3, "disagree": 0}, "on_each_pair's_order": {"agree": 3, "disagree": 0}}, "HSE06 against r²SCAN": {"on_each_member's_sign": {"agree": 3, "disagree": 0}, "on_each_pair's_order": {"agree": 3, "disagree": 0}, "mean_difference": 0.01, "mean_absolute_difference_as_percent_of_the_mean_size": 0.5, "mean_absolute_difference_in_changes_between_members_as_percent_of_their_mean_size": 0.0}, "PBEsol against r²SCAN": {"on_each_member's_sign": {"agree": 3, "disagree": 0}, "on_each_pair's_order": {"agree": 3, "disagree": 0}, "mean_difference": -0.0867, "mean_absolute_difference_as_percent_of_the_mean_size": 4.7, "mean_absolute_difference_in_changes_between_members_as_percent_of_their_mean_size": 5.5}}}, {"quantity": "the Mg 2p shift of the defect's own Mg, or else of the one whose bonds it changes most, or if our count of bonds finds none, of the one within 5.5 Å that has the largest initial-state shift, against its own site in the perfect crystal (or, if it's on none, the mean of the sites), in eV", "methods_and_checks": ["Each is a ΔSCF shift in VASP, with a whole core hole, on r²SCAN's structure in a cell of 160 sites, and is positive for a higher binding energy. A small v is a vacancy. This method missed its lab check: r²SCAN's shifts of hosts' atoms were a mean 56% off those measured for the same bonds at surfaces, at interfaces and in films, mostly too large at charged defects and too small at neutral ones, and its shifts of guests were 89% off. That of Si–H in silicon had the wrong sign, and no metal's line was checked. In our test on one pair of gas molecules, the frozen core of this PAW file for Mg made the Mg 2p shift 13% larger than all-electron ΔSCF's in PySCF."], "members": [{"member": "B_Mg–B_Mg(+2)", "note": "The Mg is on or near a site of its own, 2.4 Å from the nearest part of the defect, and has 6 O at 2.00 to 2.19 Å and 1 B at 2.41 Å.", "r²SCAN": 0.93, "HSE06": 0.93, "PBEsol": 0.91}, {"member": "B_Mg–B_Mg(0)", "note": "The Mg is on or near a site of its own, 2.5 Å from the nearest part of the defect, and has 6 O at 1.97 to 2.13 Å and 1 B at 2.48 Å. Another Mg's initial-state shift in r²SCAN is the other way, +0.48 eV against this one's -0.18.", "r²SCAN": -0.22, "HSE06": -0.24, "PBEsol": -0.22}], "agreement": {"margin": 0.1, "all methods": {"on_each_member's_sign": {"agree": 2, "disagree": 0}, "on_each_pair's_order": {"agree": 1, "disagree": 0}}, "HSE06 against r²SCAN": {"on_each_member's_sign": {"agree": 2, "disagree": 0}, "on_each_pair's_order": {"agree": 1, "disagree": 0}, "mean_difference": -0.01, "mean_absolute_difference_as_percent_of_the_mean_size": 1.7, "mean_absolute_difference_in_changes_between_members_as_percent_of_their_mean_size": 1.7}, "PBEsol against r²SCAN": {"on_each_member's_sign": {"agree": 2, "disagree": 0}, "on_each_pair's_order": {"agree": 1, "disagree": 0}, "mean_difference": -0.01, "mean_absolute_difference_as_percent_of_the_mean_size": 1.7, "mean_absolute_difference_in_changes_between_members_as_percent_of_their_mean_size": 1.7}}}]}